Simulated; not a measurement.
{"title": "Diffusion of Ir through TaSi₂, as an interstitial", "series": ["Guests in TaSi₂, between the sites", "Ir in silicides, between the sites"], "method": "Plane-wave PAW DFT in our DFT code, in a neutral periodic cell of the ideal crystal, of fixed size, at 0 K, with no zero-point energy or spin–orbit coupling. The learned potential PET-OMat-S 1.0 proposed starting structures, and gives none of the values. r²SCAN relaxed them with quicker settings: a 2×2×2 k-mesh, a smearing of 0.2 eV, coarser grids, larger cores for a host's late metals, and plane waves that fade out around 390 eV. r²SCAN's energies are single points at those structures, on a 5×5×5 mesh (interpolated from a coarser one) with that cutoff at 570 eV and a search for lower electronic and magnetic states, and are extrapolated from a smearing of 0.1 eV to none. PBEsol, RPBE and optB86b-vdW gave single points on the coarse mesh, with spin only where r²SCAN has moments and with those structures stretched to each one's own lattice, and take r²SCAN's correction for the mesh. Tantalum has 13 valence electrons.", "search": "The potential found 7 forms and tried 49 paths between them. r²SCAN then made 13 relaxations, screened the saddles that could matter by single points, and made 4 climbing-image elastic bands, from bent starts. No saddle's vibrations were calculated. The search lets the guest push out a host atom that stays near, but adds no other defect to the ideal crystal. This is diffusion through the perfect lattice, while in a real film grain boundaries are often much faster.", "definitions": "The migration barrier is the highest saddle of the lowest path found on which the guest can travel without end, over the defect's lowest form. The highest saddle over the guest's own element is the solution energy plus the barrier. The guest comes from face-centred cubic Ir. A relaxation volume is by how much the defect would swell the crystal at a fixed shape (which the bulk modulus also assumes), and directions are on the conventional cell's three axes.", "known_errors": "Interstitials' barriers in compounds haven't been checked against measurements. In tests, a final mesh 1.6 times as dense moved 9 barriers by 0.01 eV on average (0.4% of their size, and 0.03 eV at most), and 21 vacancies' formation energies by 0.03 eV on average (1.4% of their size, and 0.13 eV at most). Cells of twice the size moved 14 barriers by 0.09 eV on average (3.0% of their size, and 0.39 eV at most), and 12 vacancies' formation energies by 0.07 eV on average (2.3% of their size, and 0.29 eV at most). VASP in our DFT code's place moved 7 barriers by 0.01 eV on average (0.3% of their size, and 0.02 eV at most), and 4 vacancies' formation energies by 0.01 eV on average (0.3% of their size, and 0.02 eV at most). The search can miss a lower path or form. Of 53 routes that a test searched again, twice as hard and with other potentials, 4 ended with a saddle or a resting form over 0.1 eV lower, and 2 with one that much higher, by up to 23% of the barrier. ", "host": {"name": "TaSi₂", "structure": "CrSi₂ type", "space_group": "P6_222 (180)", "r²SCAN lattice constants, Å": [4.777, 4.777, 6.556], "r²SCAN bulk modulus, GPa": 196, "supercell": "162 sites, at least 13.11 Å from their images", "formation energy, eV per atom": {"r²SCAN": -0.46, "PBEsol": -0.58, "RPBE": -0.44, "optB86b-vdW": -0.45}, "r²SCAN mean Bader charges, e": {"Ta": 0.94, "Si": -0.47}, "r²SCAN chemical potentials, in eV from the pure elements'": {"Ta-rich": {"Ta": 0.0, "Si": -0.69}, "Si-rich": {"Ta": -1.38, "Si": 0.0}}}, "values": {"migration barrier, eV": {"r²SCAN": 2.05, "PBEsol": 1.93, "RPBE": 1.94, "optB86b-vdW": 1.95}, "solution energy, eV": {"r²SCAN": 2.59, "PBEsol": 2.74, "RPBE": 2.41, "optB86b-vdW": 2.53}, "highest saddle over the guest's own element, eV": {"r²SCAN": 4.65, "PBEsol": 4.67, "RPBE": 4.35, "optB86b-vdW": 4.48}, "directions": "That barrier is for travel along [1 0 0] or any equivalent.", "migration barrier in all three dimensions, eV": {"r²SCAN": 2.38, "PBEsol": 2.33, "RPBE": 2.25, "optB86b-vdW": 2.25}, "agreement": "r²SCAN, PBEsol, RPBE and optB86b-vdW put the migration barrier from 1.93 to 2.05 eV, a spread of 6% of r²SCAN's value."}, "rates": {"about": "Each is log₁₀ of a rate in s⁻¹, as ν exp(−E/kT) with that functional's energy. ν is 3 THz, the frequency in a sine-shaped well of the limiting hop's r²SCAN height, length and mass. That leaves out the entropy and the number of equivalent hops, which can add two or more decades, and an error of 0.1 eV is 0.75 decades at 400 °C.", "one interstitial's passages over the highest saddle": {"100 °C": {"r²SCAN": -15.3, "PBEsol": -13.6, "RPBE": -13.7, "optB86b-vdW": -13.9}, "400 °C": {"r²SCAN": -2.9, "PBEsol": -2.0, "RPBE": -2.0, "optB86b-vdW": -2.1}, "800 °C": {"r²SCAN": 2.8, "PBEsol": 3.4, "RPBE": 3.4, "optB86b-vdW": 3.3}}}, "the lowest form, in r²SCAN": {"form": "The guest lies off the sites, 1.79 Å from the nearest.", "guest's nearest atoms' distances, Å": {"Si": [2.22, 2.22, 2.22, 2.22], "Ta": [2.75, 2.75, 2.75, 2.75]}, "guest's Bader charge, e": -3.24, "guest's Bader volume, Å³": 22.4, "guest's moment, μB": 0.0, "relaxation volume, Å³": 23.2, "atoms around the guest (x y z from it, Å)": "Si 1.56 0.83 -1.34; Si -1.55 -0.84 -1.34; Si -1.56 0.82 1.35; Si 1.55 -0.83 1.35; Ta -1.29 2.16 -1.10; Ta 1.28 2.16 1.11; Ta 1.29 -2.17 -1.10; Ta -1.28 -2.17 1.11; Ta 0.00 0.00 -3.24; Ta 0.00 0.00 3.25"}, "the highest saddle, in r²SCAN": {"on a hop in which": "the guest moves 2.39 Å", "guest's nearest atoms' distances, Å": {"Si": [2.21, 2.31, 2.4, 2.63, 2.81], "Ta": [2.61, 2.66, 2.86]}, "guest's moment, μB": 0.0, "relaxation volume, Å³": 21.6, "atoms around the guest (x y z from it, Å)": "Si 1.33 -1.08 1.39; Si -1.27 0.29 -1.90; Si 0.18 2.34 0.51; Ta -2.34 1.04 0.49; Si 1.33 1.53 -1.67; Ta 1.50 -1.19 -1.84; Si -2.12 -1.79 0.41; Ta 2.64 0.98 0.51; Ta -0.98 -1.07 2.65; Ta 0.21 -3.19 0.44; Si -1.05 -2.52 -1.75; Si -0.97 1.63 2.64; Si 1.34 0.55 2.91"}, "path": {"about": "Energies here are r²SCAN's with the quicker settings, over form A, which is the lowest with the final ones. These hops can be repeated without end, and each round advances the guest by 4.78 Å along [1 0 0] on average.", "forms": {"A": {"energy, eV": 0.0, "form": "The guest lies off the sites, 1.79 Å from the nearest."}, "B": {"energy, eV": 0.25, "form": "The guest lies off the sites, 1.7 Å from the nearest."}}, "hops": [{"from": "A", "to": "B", "in which": "the guest moves 2.39 Å", "top, eV": 2.09}, {"from": "B", "to": "A", "in which": "the guest moves 2.39 Å", "top, eV": 2.09}]}, "run_times": ["r²SCAN relaxation of the perfect supercell, in our DFT code (162 atoms): 145 s on 16 vCPUs (AMD EPYC).", "r²SCAN single points at the full cutoff, on the fine mesh with a search for lower electronic states, and on the coarse mesh, in our DFT code, 4 runs (162 to 163 atoms): 831 to 1,571 s each on 32 vCPUs (AMD EPYC, Intel Xeon).", "single points in PBEsol, RPBE, optB86b-vdW, in our DFT code, 2 runs (162 to 163 atoms): 394 to 878 s each on 8 vCPUs (AMD EPYC).", "relaxations of a reference crystal or molecule in each functional, in our DFT code, 8 runs (1 to 9 atoms): 8 to 128 s each on 8 vCPUs (AMD EPYC).", "a search for forms and paths with the learned potential PET-OMat-S 1.0, which only proposes structures (163 atoms): 1,699 s on 8 vCPUs (AMD EPYC).", "a stretch of the search for the lowest path, which is many r²SCAN relaxations and elastic bands, in our DFT code, 2 runs (163 atoms): 2,397 to 3,831 s each on 16 vCPUs (Intel Xeon)."]}